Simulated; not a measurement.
{"series": "Local modes of Al_La in hexagonal La₂O₃, by charge", "what_changes": "the charge", "about": "These values are gathered from the members' own records, and the series may have further members that aren't given here. A pair of members is compared in the methods that have both. The methods disagree on it if two put it in opposite orders, each by more than any stated margin, and it's otherwise too close to tell if one is within that margin. Signs are counted likewise. A percentage is null where the mean size is within the margin. Agreement between methods doesn't show that they're right.", "quantities": [{"quantity": "the harmonic wavenumber of the highest local vibrational mode of the defect's light atoms and their neighbours, in cm⁻¹", "methods_and_checks": ["Plane-wave PAW DFT in VASP, by finite displacements, in cells of 64 to 224 sites. Each method relaxes the defect itself, on one fixed lattice. A mode counts as local only outside the host's phonon bands, so a defect with none may still vibrate faster than one whose mode lies in a gap between them. Another method's value is for the mode that is highest in r²SCAN, though it may not be that method's own highest. It's r²SCAN's value times their ratio, which may be from a smaller cell or fewer k-points. A small v is a vacancy. For modes of heavier atoms, r²SCAN passed a check against 45 measured lines in semiconductors, with none in an oxide. It found no mode for one. Its harmonic values of the rest were 2.0% off on average and 9% at worst, and its changes between defects in one host were 8% off, with the right sign in 269 of the 270 that were over 3%. HSE06 was about 2% off, and PBEsol and RPBE 3 to 4% too low."], "members": [{"member": "-1", "note": "In r²SCAN it lies 25% above the host's phonon bands. The light atom with the largest share is Al (43%), which is nearest to O at 1.79 Å and O at 1.79 Å.", "r²SCAN": 687.0, "HSE06": 686.0, "PBEsol": 658.0, "RPBE": 665.0}, {"member": "0", "note": "In r²SCAN it lies 22% above the host's phonon bands. The light atom with the largest share is Al (43%), which is nearest to O at 1.79 Å and O at 1.80 Å.", "r²SCAN": 673.0, "HSE06": 673.0, "PBEsol": 649.0, "RPBE": 653.0}, {"member": "+1", "note": "In r²SCAN it lies 21% above the host's phonon bands. The light atom with the largest share is Al (40%), which is nearest to O at 1.80 Å and O at 1.80 Å.", "r²SCAN": 670.0, "HSE06": 672.0}], "agreement": {"margin": 10.0, "all methods": {"on_each_member's_sign": {"agree": 3, "disagree": 0}, "on_each_pair's_order": {"agree": 1, "disagree": 0, "too_close_to_tell": 2}}, "HSE06 against r²SCAN": {"on_each_member's_sign": {"agree": 3, "disagree": 0}, "on_each_pair's_order": {"agree": 2, "disagree": 0, "too_close_to_tell": 1}, "mean_difference": 0.333, "mean_absolute_difference_as_percent_of_the_mean_size": 0.1, "mean_absolute_difference_in_changes_between_members_as_percent_of_their_mean_size": 17.6}, "PBEsol against r²SCAN": {"on_each_member's_sign": {"agree": 2, "disagree": 0}, "on_each_pair's_order": {"agree": 0, "disagree": 0, "too_close_to_tell": 1}, "mean_difference": -26.5, "mean_absolute_difference_as_percent_of_the_mean_size": 3.9, "mean_absolute_difference_in_changes_between_members_as_percent_of_their_mean_size": 35.7}, "RPBE against r²SCAN": {"on_each_member's_sign": {"agree": 2, "disagree": 0}, "on_each_pair's_order": {"agree": 1, "disagree": 0}, "mean_difference": -21.0, "mean_absolute_difference_as_percent_of_the_mean_size": 3.1, "mean_absolute_difference_in_changes_between_members_as_percent_of_their_mean_size": 14.3}}}]}